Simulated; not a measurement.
{"formula": "LaYIr2Ge4", "space_group": "Immm", "property": "plasma frequency and Fermi velocity", "method": {"name": "r²SCAN", "program": "The DFT code and BoltzTraP2 26.3.1", "known_error": "In our tests on 28 metals, its plasma frequencies missed the measured ones by 13% in the median and were mostly too high, most of all in the magnets Fe and FeSn, at 1.7 and 2.6 times the measured."}, "notes": ["BoltzTraP2 interpolated the bands from 793 irreducible k-points. The sums over the Fermi surface are at 300 K, without spin–orbit coupling. The plasma frequency is Drude's, unscreened. All electrons are taken to have one mean free path λ, which isn't calculated. Correlations that make electrons heavier are left out."], "values": {"plasma_frequency_eV": 2.98, "rms_fermi_velocity_1e5_m_per_s": 4.18, "resistivity_times_mean_free_path_1e-16_ohm_m2": 25.6, "lowest_plasma_frequency_eV": 1.94, "highest_plasma_frequency_eV": 4.3, "resistivity_times_mean_free_path_along_best_axis_1e-16_ohm_m2": 13.3, "resistivity_times_mean_free_path_along_worst_axis_1e-16_ohm_m2": 52.4}, "structure": {"cell": {"a": 4.364, "b": 8.896, "c": 16.213}, "sites": [["La", "4g", 0, 0.2406, 0], ["Y", "4i", 0, 0, 0.2071], ["Ir", "8l", 0, 0.2471, 0.3514], ["Ge", "4i", 0, 0, 0.4213], ["Ge", "4j", 0.5, 0, 0.0795], ["Ge", "8l", 0, 0.3464, 0.201]], "relaxed_in": "r²SCAN", "starting_structure": "a guess, made by putting other elements into another crystal's structure, and relaxing or resizing it with learned potentials"}, "ground_state": {"method": "r²SCAN", "program": "dft", "energy_above_hull_meV_per_atom": 0, "magnetic_order": "none"}, "notes_on_the_results": {"notes": ["The plasma frequency is 4.30 eV along a, 2.09 along b and 1.94 along c, with a root mean square of 2.98. On their own k-mesh, these sums have 0.38 states per eV and atom at the Fermi level.", "The resistivity times λ is 13.3 × 10⁻¹⁶ Ω m² along a, 43.9 along b and 52.4 along c, with a harmonic mean of 25.6."]}, "run_times": {"this_property": ["r²SCAN single point with band energies, 7 runs (16 atoms, 135 k-points): from 14 s (bands at 60 k-points) to 72 s (bands at 793 k-points) on 16 vCPUs (AMD EPYC), summing to 5.1 min.", "BoltzTraP2, band interpolation and Boltzmann transport, 4 runs (16 atoms, 7 bands): from 3 s (60 irreducible k-points) to 5 s (793 irreducible k-points) on 4 vCPUs (Intel Xeon), summing to 14 s.", "Together these used 83 vCPU-minutes."]}}